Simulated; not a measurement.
{"property": "nucleation of a metal on a surface: a small cluster, flat against heaped", "metal": "Sb", "atoms": 3, "substrate": "TiN(111), with a full layer of F in the places of the next N", "series": ["Sb clusters on TiN(111), with a full layer of F in the places of the next N, by the number of atoms", "Clusters of 3 atoms on TiN(111), with a full layer of F in the places of the next N, by the metal", "Clusters of 3 Sb atoms, by the substrate"], "slab": "The slab was cut from the bulk crystal, with 7 atomic layers, of which 4 are Ti. The lowest 3 are held at the bulk's places. A held layer of O covers its back. Its cell has 108 atoms. The full, ordered layer is an idealised ending.", "method": "Plane-wave PAW DFT, with a dipole correction, a 3×3 k-mesh and 0.15 eV of Gaussian smearing, from which the energies are extrapolated to none. r²SCAN+rVV10 (cutoff 570 eV) chose the structures. RPBE (510 eV) and PBEsol (510 eV) relaxed those again wherever they give a value, with no wider search. All are on r²SCAN+rVV10's lattice. In the DFT code each final energy had a search for lower electronic states with collinear spins, which doesn't try every magnetic order. There is no spin–orbit, zero-point or thermal term, and no vibrations were calculated. The free atom is in each method's lowest state, which needn't be the real atom's.", "search": "The learned potentials PET-MAD-S v1.6.0 and PET-OMat-S v1.0.0 (with D3) and a third one relaxed 370 random, grown and altered starts, and any that split or came within 4.3 Å of its periodic image was dropped. r²SCAN+rVV10 at 450 eV on a 2×2 k-mesh shifted off Γ began to relax 16 of their low structures, and went on with 8, of which 4 had the full settings. A potential also chose some of the relaxations' steps, but every structure here ends on DFT's own forces (at most 0.06 eV/Å, or 0.08 in the other relaxed methods).", "definitions": "A cluster is heaped if an atom sits on top of others, or stands over 1.2 Å above one and clearly further from the slab, so an upright one counts. Any other is called flat, and can be tilted, puckered or even three-dimensional. Either may be a saddle. One under which a bond of the slab has parted counts apart, as reacted. Reactions, alloying and defects weren't searched for. But for their difference, the energies are of the lower of flat and heaped, and a positive binding is a gain.", "known_errors": "This method missed our own marks against measurements. In r²SCAN+rVV10, dimers' binding on metals had a median error of 47% (0.09 eV; always guessing the measured median gives 34%), too strong in 6 of 14, with the right sign in 10 of 11 changes over 0.1 eV. Lone atoms' binding, nearly all on metals, had a median error of 26% (0.53 eV; always guessing the measured median gives 15%), too strong in 21 of 26, with the right sign in 48 of 62 changes over 0.1 eV. Whether the flat cluster of six is the lower gave the observed wetting in 50 of 59 pairs, and wrongly said 'wets' in 9 and 'does not wet' in 0, while guessing that metals alone are wetted gets 50. No nitride, silica or passivated face was among these. A search of twice the effort from another seed, on 25 random pairs of this sort, ended over 0.1 eV lower for 8 of 129 structures and as much higher for 1 (by at most 1.2 eV, or 11% of that one's binding against free atoms). It found 6 forms that the first hadn't, and missed 3. With a denser mesh (and a metal one layer thicker) or a wider sheet, the binding per atom of 12 clusters of four against free atoms moved by at most 0.09 eV (2%). Heaped less flat moved by at most 0.11 eV (10% of its mean size), but for one case whose new search missed the lowest heap, by 2.0 eV.", "doubts": ["Some of these results are doubtful; see the notes after them."], "energies_eV": {"heaped less flat, for the whole cluster (positive if flat is lower)": {"r²SCAN+rVV10": 0.05, "RPBE": 0.0, "PBEsol": 0.0}, "binding per atom, against lone adatoms": {"r²SCAN+rVV10": 1.72, "RPBE": 1.64, "PBEsol": 2.04}, "binding of the last atom, against a lone adatom": {"r²SCAN+rVV10": 2.36, "RPBE": 2.08, "PBEsol": 2.62}, "binding per atom, against free atoms": {"r²SCAN+rVV10": 1.87, "RPBE": 1.65, "PBEsol": 2.06}}, "agreement_on_the_sign": {"heaped less flat, for the whole cluster (positive if flat is lower)": "too close to tell, as a value is within 0.05 eV of zero", "binding per atom, against lone adatoms": "all 3 methods agree"}, "structures_in_r²SCAN+rVV10": {"surface_cell_ang": [[10.35, 0.0], [-5.17, 8.96]], "flat": {"shape": "planar", "raised_atoms": 0, "distances_between_neighbours_ang": [2.7, 2.7, 2.87], "each_atom's_nearest_in_the_slab_ang": ["F 3.42", "F 3.52", "F 3.56"], "heights_over_the_clean_slab's_highest_atom_but_H_ang": [3.23, 3.21, 3.21], "largest_move_of_a_slab_atom_but_H_ang": 0.03, "bader_charge_e": 0.09, "atoms'_Hirshfeld_moments_muB": [-0.3, 0.6, 0.6], "moment_of_the_cell_muB": 1.0, "work_function_eV": 4.33, "binding_within_the_cluster_lifted_off_and_frozen_eV": 5.19, "binding_of_that_frozen_cluster_to_the_slab_eV": 0.43, "distance_to_its_periodic_image_ang": 7.7, "atoms_from_its_middle_ang": ["Sb 1.51 0.25 0.01", "Sb -0.52 -1.54 0.00", "Sb -0.98 1.29 -0.01"], "nearest_slab_atoms_ang": ["F 1.99 1.34 -3.20", "F -0.62 -0.15 -3.24", "F -0.61 2.84 -3.23", "F -0.61 -3.15 -3.23", "F 1.99 -1.65 -3.20", "F -3.19 1.34 -3.20"]}, "heaped": {"shape": "planar", "raised_atoms": 1, "distances_between_neighbours_ang": [2.7, 2.7, 2.86], "each_atom's_nearest_in_the_slab_ang": ["F 3.51", "F 3.52", "F 4.47"], "heights_over_the_clean_slab's_highest_atom_but_H_ang": [3.16, 3.21, 4.38], "largest_move_of_a_slab_atom_but_H_ang": 0.01, "bader_charge_e": 0.07, "atoms'_Hirshfeld_moments_muB": [0.6, 0.6, -0.3], "moment_of_the_cell_muB": 1.0, "work_function_eV": 4.22, "binding_within_the_cluster_lifted_off_and_frozen_eV": 5.19, "binding_of_that_frozen_cluster_to_the_slab_eV": 0.38, "distance_to_its_periodic_image_ang": 7.9, "atoms_from_its_middle_ang": ["Sb -0.95 -1.25 -0.42", "Sb 1.58 0.10 -0.38", "Sb -0.63 1.14 0.80"], "nearest_slab_atoms_ang": ["F -0.24 -2.59 -3.59", "F 2.36 -1.10 -3.59", "F -0.24 0.41 -3.59", "F -2.83 -1.09 -3.59", "F 2.35 1.90 -3.59"]}}, "lone_adatom": {"binding_against_the_free_atom_eV": {"r²SCAN+rVV10": 0.15, "RPBE": 0.01, "PBEsol": 0.02}, "in_r²SCAN+rVV10": {"each_atom's_nearest_in_the_slab_ang": ["F 3.62"], "heights_over_the_clean_slab's_highest_atom_but_H_ang": [3.2], "largest_move_of_a_slab_atom_but_H_ang": 0.02, "bader_charge_e": 0.04, "atoms'_Hirshfeld_moments_muB": [2.9], "moment_of_the_cell_muB": 3.0, "work_function_eV": 4.3}}, "free_atom's_unpaired_electrons": {"r²SCAN+rVV10": 3.0, "RPBE": 3.0, "PBEsol": 3.0}, "clean_slab_in_r²SCAN+rVV10": {"work_function_eV": 4.28}, "other_runs": "Those of the lone adatom, the clean slab and the other references are in this pair's record of two atoms, and each smaller cluster's in its own.", "notes_on_the_results": {"doubts": ["With 1 Sb a reacted structure lies lower in r²SCAN+rVV10, so the intact ones that the energies use are only metastable."]}, "run_times": ["relaxations with a learned potential, and not DFT, 4 runs (111 atoms): 1 to 15 s each on one shared H100.", "search for a cluster's structures on the learned potential PET-MAD-S v1.6.0 (111 atoms): 706 s on 8 vCPUs (AMD EPYC).", "search for a cluster's structures on the learned potential PET-OMat-S v1.0.0 (111 atoms): 790 s on 8 vCPUs (AMD EPYC).", "r²SCAN+rVV10 points of a first look at a cluster, in the DFT code, 5 runs (111 atoms): 11 to 15 s each on one H100.", "r²SCAN+rVV10 points of a first look at a cluster (first steps chosen on PET-MAD-S v1.6.0, corrected to them), in the DFT code, 6 runs (111 atoms): 21 to 28 s each on one H100.", "r²SCAN+rVV10 points of a first look at a cluster (first steps chosen on PET-OMat-S v1.0.0, corrected to them), in the DFT code, 5 runs (111 atoms): 18 to 42 s each on one H100.", "r²SCAN+rVV10 points that relax a cluster, with the search for lower states (first steps chosen on PET-OMat-S v1.0.0, corrected to them), in the DFT code, 2 runs (111 atoms): 138 to 161 s each on one H100.", "r²SCAN+rVV10 points that relax a cluster, with the search for lower states, in the DFT code, 2 runs (111 atoms): 120 to 122 s each on one H100.", "RPBE points that relax a cluster, with the search for lower states, in the DFT code (111 atoms): 51 s on one H100.", "PBEsol points that relax a cluster, with the search for lower states, in the DFT code (111 atoms): 35 s on one H100.", "r²SCAN+rVV10 single points of a cluster lifted off its slab, with the search for lower states, in the DFT code, 2 runs (3 atoms): 10 to 14 s each on one H100.", "RPBE points that relax a cluster, with the search for lower states (first steps chosen on PET-OMat-S v1.0.0, corrected to them), in the DFT code (111 atoms): 74 s on one H100.", "PBEsol points that relax a cluster, with the search for lower states (first steps chosen on PET-OMat-S v1.0.0, corrected to them), in the DFT code (111 atoms): 39 s on one H100."]}